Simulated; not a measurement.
{"material": "Pnma LaCrO₃(110) on P6₃mc AlN(11-20)", "family": "junctions of semiconductors and insulators", "design": {"substrate": "AlN", "film": "LaCrO3", "fit": 1}, "method": "One abrupt interface between two stoichiometric slabs in vacuum, at 0 K, with the film strained to the substrate. Indices are on the axes of each space group's standard setting. Each crystal was relaxed beforehand in r²SCAN+rVV10 in VASP. The learned potential PET-MAD ranked its faces and endings, and with D3 chose the arrangement, and but for magnetic metals and some other magnets set the film's thinning and inner displacements and each slab's far face, which DFT holds as they are. r²SCAN+rVV10 in our DFT code (PAW, 480 eV, dipole correction) relaxed up to 6 Å on each side of the interface, and the same atoms of each slab alone, for up to three pairs of endings. The values are those of the pair with the highest work of separation less the cost of its two cuts, which is the potential's less what the bare slabs gain in DFT. Band edges are those of the unstrained bulk crystals in HSE06, plus any spin–orbit shift from r²SCAN in VASP, lined up by the atoms' potentials in each slab's middle, and followed to the interface along any field there.", "check_against_measurements": {"summary": "The valence offsets were compared with published measurements on 103 pairs, whatever face was measured, and the conduction offsets on 40, many of them derived from measured gaps. They were 0.91 and 0.93 eV off (root mean square). Half of the valence offsets were within 0.38 eV, but 19 missed by over 1 eV, and the worst by 3.9 eV. Sorted afterwards, those with a face that is said to be made neutral by a partly filled plane, or with a warning of a field, did no better than predicting no change, and those with a gap of over 6 eV were about 1.2 eV off. The work and the dipole are unchecked. About a fifth of the library was added after this comparison: most of its magnets, ordered alloys and semimetals, every crystal of over 24 atoms, and those with Pr, Nd or a noble gas.", "properties": {"valence offset": {"bar": "missed, with a mean error in a change of 0.92 eV, against a bar of 0.35 and 1.76 for predicting no change", "least_change_taken_as_resolved": "0.95 eV"}, "conduction offset": {"bar": "missed, with a mean error in a change of 0.70 eV, against a bar of 0.35 and 1.42 for predicting no change", "least_change_taken_as_resolved": "0.95 eV"}}}, "warnings": ["HSE06 can miss a magnet's gap by over 1 eV. It makes those of iron(III)'s and chromium(III)'s oxides too wide, and those of manganese(II)'s compounds too narrow.", "Nothing tests how far the two crystals would react in time, or whether this interface could be grown. Other faces, endings or oxygen contents can give very different values."], "caution": "Some of these results are doubtful; see the notes after them.", "substrate": {"formula": "AlN", "space_group": "P6_3mc", "lattice_lengths_A": [3.102, 3.102, 4.972], "face": "(11-20)", "cells_in_the_ending": 1, "outer_planes_before_relaxing": "Al₂N₂, Al₂N₂ at 1.6 Å", "on_the_relaxed_bare_face": "each element's outermost atom lies at a depth of 0.0 Å for N and 0.2 Å for Al", "hse06_gap_eV": 5.64, "r2scan_rvv10_gap_without_spin_orbit_coupling_eV": 4.88, "spin_orbit_coupling_included": false, "bare_ionisation_energy_eV": 6.84, "bare_electron_affinity_eV": 1.2}, "film": {"formula": "LaCrO3", "space_group": "Pnma", "lattice_lengths_A": [5.47, 7.74, 5.513], "face": "(110)", "cells_in_the_ending": 1, "outer_planes_before_relaxing": "LaO₂, O at 0.3 Å, Cr₂ at 1.2 Å, LaO₃ at 2.2 Å (the cut goes through a plane of La₂O₅, and leaves it partly filled, with LaO₂)", "on_the_relaxed_bare_face": "each element's outermost atom lies at a depth of 0.0 Å for O, 0.0 Å for La and 1.1 Å for Cr", "space_group_note": "The group is that without the spins. The cell was relaxed in a magnetic order of lower symmetry.", "note": "The lattice lengths are the unstrained crystal's, and the bare levels the strained film's.", "hse06_gap_eV": 4.41, "r2scan_rvv10_gap_without_spin_orbit_coupling_eV": 2.45, "spin_orbit_coupling_included": false, "bare_ionisation_energy_eV": 5.79, "bare_electron_affinity_eV": 1.39}, "fit": "1 cell of LaCrO₃(110) on 2 of AlN(11-20), with [001] along [1-100], in 53.4 Å² and 186 atoms; the film is strained by +4.9% and −2.5% in the plane and −0.3% along its normal", "values": {"valence_offset_eV": -0.2, "conduction_offset_eV": -1.44, "work_of_separation_J_per_m2": 2.25, "shortest_distance_across_A": 1.77, "interface_dipole_eV": -1.25, "alignment": "staggered (type II), with the lower conduction edge in LaCrO₃ and the higher valence edge in AlN"}, "standard_errors": {"work_of_separation_J_per_m2": 0.06, "valence_offset_eV": 0.16, "conduction_offset_eV": 0.16, "interface_dipole_eV": 0.18, "shortest_distance_across_A": 0.01}, "definitions": {"valence_offset_eV": "The film's valence edge less the substrate's.", "conduction_offset_eV": "The film's conduction edge less the substrate's.", "work_of_separation_J_per_m2": "The energy to part the interface into two relaxed slabs, with the film still strained.", "shortest_distance_across_A": "The shortest distance between an atom of the substrate and one of the film.", "interface_dipole_eV": "How far joining raises the film's levels against the substrate's, from where a common vacuum level puts them.", "standard_errors": "Rough allowances for tied endings, a field in a slab, charge in r²SCAN's bands or a semimetal's gap on the k-mesh. They aren't statistical, and leave out the method's own error."}, "search": ["the learned potential PET-MAD, with D3's dispersion, relaxed 48 placings of 3 pairs of endings, and has a work of separation of 2.16 J/m² for this one", "AlN ends, before relaxing and in one cell of its face, in Al₂N₂, Al₂N₂ at 1.6 Å", "LaCrO₃ ends, before relaxing and in one cell of its face, in LaO₂, O at 0.3 Å, Cr₂ at 1.2 Å, LaO₃ at 2.2 Å (the cut goes through a plane of La₂O₅, and leaves it partly filled, with LaO₂)", "the potential has no spin, and was given Ga in place of Cr"], "other_endings": ["in the same DFT with LaCrO₃ ending in LaO, O₂ at 0.3 Å, Cr₂ at 1.4 Å, LaO₃ at 2.4 Å (the cut goes through a plane of LaO₃, and leaves it partly filled, with LaO), which ranks 0.07 J/m² behind: valence offset −0.25 eV, conduction offset −1.49 eV, dipole −1.36 eV and work of separation 2.23 J/m², with a bare ionisation energy of 5.74 eV for LaCrO₃ and O–Al nearest across (its joined cell's furthest atom, of O, moved 0.84 Å; less sure, for states deep in a bare slab's gap)", "in the same DFT with LaCrO₃ ending in LaO₂, O at 0.4 Å, Cr₂ at 1.2 Å, LaO₃ at 2.2 Å (the cut goes through a plane of La₂O₅, and leaves it partly filled, with LaO₂), which ranks 0.19 J/m² behind: valence offset +0.11 eV, conduction offset −1.13 eV, dipole −0.89 eV and work of separation 2.13 J/m², with a bare ionisation energy of 5.84 eV for LaCrO₃ and O–Al nearest across (its joined cell's furthest atom, of O, moved 1.70 Å; less sure, for states deep in a bare slab's gap and a rearranged joined cell)", "another pair of endings ties with the first, in this ranking or in the potential's alone, so its values could have come first"], "bonding": "shortest distance across 1.77 Å (O–Al, the film's atom first); contacts within 1.17 times their covalent radii and 0.7 Å of both atoms' shortest: O–Al 5.6 per nm² at 1.77–1.82 Å, La–N 1.9 per nm² at 2.35 Å, Cr–N 1.9 per nm² at 2.39 Å", "magnetism": ["bulk LaCrO₃ is antiferromagnetic, with 2.7 µB on Cr, which came lowest from 4 collinear starts in VASP's r²SCAN before it was relaxed, by 28 meV for each magnetic atom; longer and non-collinear orders weren't tried, and the real crystal's may differ", "in our DFT code's spheres, which differ from VASP's, its magnetic atoms nearest the interface have 2.2 to 2.4 µB on Cr, against 2.1 to 2.2 µB on Cr at the bare face; inside the slab they have 2.3 µB on Cr", "LaCrO₃'s cells are counted as magnetic ones, and its slab's moments needn't cancel", "LaCrO₃'s edges leave out spin–orbit coupling", "with spins started as in the bulk, the joined cell has −6.0 µB, and its parts −6.0"], "moments_of_the_structures_atoms_bohr_magnetons": [-0.0, -0.0, -0.0, -0.0, -0.0, 0.0, -0.0, 0.0, 0.0, -0.0, -0.0, 0.0, 0.0, 0.0, 0.0, 0.0, -0.0, 0.0, -0.0, 0.0, 0.0, 0.0, 0.0, 0.0, 0.0, 0.0, -0.0, 0.0, -0.0, -0.0, 0.0, 0.0, 0.0, 0.0, -0.0, 0.0, -0.0, -0.0, 0.0, 0.0, 0.0, -0.0, -0.0, -0.0, -0.0, -0.0, 0.02, 0.01, -0.0, -0.0, 0.0, -0.0, 0.0, 0.0, -0.0, -0.0, -0.0, -0.0, 0.0, 0.0, -0.0, 0.0, 0.0, -0.0, 0.0, -0.0, 0.0, -0.0, -0.0, 0.0, 0.0, 0.0, 0.0, 0.0, 0.0, -0.0, -0.0, -0.0, 0.0, 0.0, 0.0, 0.0, 0.0, -0.0, -0.0, -0.0, 0.0, 0.0, 0.0, 0.0, 0.0, -0.0, 0.0, -0.0, 0.01, 0.0, -0.03, -0.04, -0.02, -0.02, -2.21, -2.09, -0.04, -0.01, 0.01, -0.01, -0.01, 0.01, -0.01, -0.01, 2.26, 2.28, -0.0, -0.0, -0.0, -0.0, 0.0, 0.01, -0.0, -0.02, -2.31, -2.31, -0.0, -0.0, 0.01, 0.0, 0.0, -0.01, -0.0, -0.0, 2.31, 2.31, -0.0, 0.0, -0.01, -0.0, 0.01, 0.01, -0.0, -0.0, -2.3, -2.31, -0.0, -0.0, 0.01, 0.01, -0.0, -0.01, 0.0, -0.0, 2.31, 2.31, -0.0, 0.0, -0.01, -0.0, 0.0, 0.01, -0.0, 0.0, -2.32, -2.31, -0.01, -0.0, 0.01, 0.01, -0.0, -0.0, 0.0, -0.0, 2.29, 2.29, -0.01, -0.01, 0.0, -0.01, -0.01, 0.01, -0.0, -0.02, -2.35, -2.22, -0.03, -0.01, -0.01, -0.01], "structure": {"cell_A": [[0.0, 5.372, 0.0], [-9.944, 0.0, 0.0], [0.0, 0.0, 51.84]], "symbols": "Al Al N N Al Al N N Al Al N N Al Al N N Al Al N N Al Al N N Al Al N N Al Al N N Al Al N N Al Al N N Al Al N N Al Al N N Al Al N N Al Al N N Al Al N N Al Al N N Al Al N N Al Al N N Al Al N N Al Al N N Al Al N N Al Al N N Al Al N N Al Al N N O O La O Cr Cr O La O O O O La O Cr Cr O La O O O O La O Cr Cr O La O O O O La O Cr Cr O La O O O O La O Cr Cr O La O O O O La O Cr Cr O La O O O O La O Cr Cr O La O O O O La O Cr Cr O La O O O O La O Cr Cr O La O O", "substrate_atoms": 96, "positions_from_the_learned_potential_A": [[-0.1, 0.73, 6.95], [-2.59, 4.64, 6.95], [-1.86, 0.9, 6.78], [-4.35, 4.48, 6.78], [-9.94, 3.57, 8.26], [-2.48, 1.8, 8.26], [-1.89, 3.58, 8.3], [-4.38, 1.79, 8.3], [-0.01, 0.89, 9.88], [-2.49, 4.48, 9.88], [-1.91, 0.91, 9.86], [-4.39, 4.47, 9.86], [-0.01, 3.58, 11.41], [-2.49, 1.79, 11.41], [-1.9, 3.58, 11.41], [-4.39, 1.79, 11.41], [-0.01, 0.9, 12.96], [-2.49, 4.48, 12.96], [-1.91, 0.9, 12.96], [-4.39, 4.48, 12.96], [-0.01, 3.58, 14.51], [-2.49, 1.79, 14.51], [-1.91, 3.58, 14.51], [-4.39, 1.79, 14.51], [-0.01, 0.9, 16.06], [-2.49, 4.48, 16.06], [-1.91, 0.9, 16.06], [-4.39, 4.48, 16.06], [-0.01, 3.58, 17.61], [-2.49, 1.79, 17.61], [-1.91, 3.58, 17.61], [-4.39, 1.79, 17.61], [-0.02, 0.88, 19.12], [-2.49, 4.47, 19.19], [-1.91, 0.89, 19.17], [-4.39, 4.47, 19.17], [-0.01, 3.55, 20.69], [-2.51, 1.79, 20.72], [-1.91, 3.58, 20.77], [-4.39, 1.79, 20.72], [-0.03, 0.84, 22.12], [-2.48, 4.49, 22.38], [-1.92, 0.9, 22.29], [-4.36, 4.47, 22.31], [-9.94, 3.36, 23.67], [-2.57, 1.87, 23.8], [-1.85, 3.62, 23.96], [-4.39, 1.8, 23.84], [-5.07, 0.73, 6.95], [-7.56, 4.64, 6.95], [-6.84, 0.9, 6.78], [-9.32, 4.48, 6.78], [-4.97, 3.57, 8.26], [-7.46, 1.8, 8.26], [-6.87, 3.58, 8.3], [-9.35, 1.79, 8.3], [-4.98, 0.89, 9.88], [-7.47, 4.48, 9.88], [-6.88, 0.91, 9.86], [-9.37, 4.47, 9.86], [-4.98, 3.58, 11.41], [-7.47, 1.79, 11.41], [-6.88, 3.58, 11.41], [-9.36, 1.79, 11.41], [-4.98, 0.9, 12.96], [-7.47, 4.48, 12.96], [-6.88, 0.9, 12.96], [-9.36, 4.48, 12.96], [-4.98, 3.58, 14.51], [-7.47, 1.79, 14.51], [-6.88, 3.58, 14.51], [-9.36, 1.79, 14.51], [-4.98, 0.9, 16.06], [-7.47, 4.48, 16.06], [-6.88, 0.9, 16.06], [-9.36, 4.48, 16.06], [-4.98, 3.58, 17.61], [-7.47, 1.79, 17.61], [-6.88, 3.58, 17.61], [-9.36, 1.79, 17.61], [-4.98, 0.9, 19.17], [-7.46, 4.48, 19.16], [-6.87, 0.9, 19.15], [-9.37, 4.47, 19.15], [-4.97, 3.58, 20.72], [-7.45, 1.8, 20.69], [-6.88, 3.6, 20.71], [-9.36, 1.77, 20.62], [-4.96, 0.89, 22.32], [-7.46, 4.53, 22.28], [-6.83, 0.92, 22.22], [-9.37, 4.45, 22.25], [-5.1, 3.45, 23.67], [-7.44, 1.93, 23.67], [-6.88, 3.67, 23.79], [-9.27, 1.71, 23.51], [-7.71, 4.93, 44.84], [-9.68, 2.74, 45.06], [-9.83, 0.48, 44.96], [-2.1, 4.83, 44.92], [-8.29, 3.33, 43.97], [-3.1, 0.47, 43.82], [-4.24, 1.83, 43.42], [-6.43, 0.44, 43.05], [-9.45, 4.33, 42.8], [-1.48, 0.98, 42.87], [-6.6, 3.39, 42.86], [-8.56, 1.6, 42.89], [-1.64, 3.31, 42.88], [-3.9, 4.6, 42.65], [-9.79, 0.52, 41.74], [-4.84, 3.07, 41.91], [-5.74, 1.62, 40.97], [-8.0, 3.08, 40.79], [-1.07, 4.71, 40.66], [-3.11, 2.78, 40.8], [-8.15, 0.12, 40.63], [-0.26, 2.01, 40.63], [-3.28, 0.39, 40.52], [-5.51, 4.31, 40.44], [-1.48, 3.13, 39.57], [-6.46, 0.44, 39.57], [-7.43, 1.92, 38.72], [-9.68, 0.5, 38.58], [-2.66, 4.29, 38.46], [-4.74, 0.78, 38.51], [-9.78, 3.47, 38.43], [-1.95, 1.62, 38.44], [-4.89, 3.18, 38.34], [-7.11, 4.61, 38.19], [-3.14, 0.44, 37.35], [-8.11, 3.13, 37.35], [-9.11, 1.65, 36.51], [-1.39, 3.08, 36.35], [-4.33, 4.64, 36.25], [-6.44, 2.79, 36.27], [-1.53, 0.1, 36.18], [-3.61, 1.97, 36.22], [-6.54, 0.39, 36.11], [-8.79, 4.34, 35.97], [-4.8, 3.13, 35.12], [-9.77, 0.44, 35.12], [-0.8, 1.92, 34.27], [-3.05, 0.5, 34.13], [-5.98, 4.29, 34.01], [-8.05, 0.78, 34.06], [-3.15, 3.47, 33.97], [-5.26, 1.62, 33.99], [-8.21, 3.18, 33.89], [-0.48, 4.61, 33.73], [-6.45, 0.44, 32.89], [-1.48, 3.13, 32.89], [-2.47, 1.65, 32.05], [-4.7, 3.08, 31.9], [-7.64, 4.64, 31.8], [-9.75, 2.79, 31.81], [-4.85, 0.1, 31.73], [-6.93, 1.97, 31.77], [-9.85, 0.39, 31.66], [-2.16, 4.34, 31.51], [-8.12, 3.12, 30.66], [-3.12, 0.45, 30.65], [-4.05, 1.96, 29.79], [-6.32, 0.5, 29.73], [-9.31, 4.25, 29.56], [-1.43, 0.76, 29.61], [-6.46, 3.46, 29.41], [-8.53, 1.56, 29.59], [-1.59, 3.18, 29.4], [-3.84, 4.64, 29.23], [-9.76, 0.42, 28.53], [-4.72, 3.15, 28.31], [-5.62, 1.58, 27.6], [-7.95, 2.97, 27.39], [-1.1, 4.65, 27.34], [-2.99, 2.84, 27.33], [-7.99, 5.33, 27.43], [-0.18, 1.94, 27.44], [-3.21, 0.45, 27.16], [-5.25, 4.31, 26.73], [-1.44, 3.13, 26.1], [-6.38, 0.31, 26.42], [-7.31, 1.36, 25.34], [-9.63, 0.49, 25.47], [-9.54, 3.52, 25.44], [-1.88, 1.33, 25.37]], "relaxed_positions_A": [[-0.1, 0.73, 6.95], [-2.59, 4.64, 6.95], [-1.86, 0.9, 6.78], [-4.35, 4.48, 6.78], [-9.94, 3.57, 8.26], [-2.48, 1.8, 8.26], [-1.89, 3.58, 8.3], [-4.38, 1.79, 8.3], [-0.01, 0.89, 9.88], [-2.49, 4.48, 9.88], [-1.91, 0.91, 9.86], [-4.39, 4.47, 9.86], [-0.01, 3.58, 11.41], [-2.49, 1.79, 11.41], [-1.9, 3.58, 11.41], [-4.39, 1.79, 11.41], [-0.01, 0.9, 12.96], [-2.49, 4.48, 12.96], [-1.91, 0.9, 12.96], [-4.39, 4.48, 12.96], [-0.01, 3.58, 14.51], [-2.49, 1.79, 14.51], [-1.91, 3.58, 14.51], [-4.39, 1.79, 14.51], [-0.01, 0.9, 16.06], [-2.49, 4.48, 16.06], [-1.91, 0.9, 16.06], [-4.39, 4.48, 16.06], [-0.01, 3.58, 17.61], [-2.49, 1.79, 17.61], [-1.91, 3.58, 17.61], [-4.39, 1.79, 17.61], [-0.02, 0.89, 19.12], [-2.5, 4.47, 19.19], [-1.92, 0.9, 19.17], [-4.39, 4.48, 19.18], [-0.01, 3.56, 20.7], [-2.52, 1.8, 20.73], [-1.91, 3.59, 20.77], [-4.4, 1.79, 20.73], [-0.05, 0.85, 22.12], [-2.49, 4.48, 22.38], [-1.94, 0.91, 22.3], [-4.38, 4.47, 22.31], [-10.01, 3.35, 23.67], [-2.59, 1.85, 23.83], [-1.9, 3.6, 23.95], [-4.42, 1.78, 23.88], [-5.07, 0.73, 6.95], [-7.56, 4.64, 6.95], [-6.84, 0.9, 6.78], [-9.32, 4.48, 6.78], [-4.97, 3.57, 8.26], [-7.46, 1.8, 8.26], [-6.87, 3.58, 8.3], [-9.35, 1.79, 8.3], [-4.98, 0.89, 9.88], [-7.47, 4.48, 9.88], [-6.88, 0.91, 9.86], [-9.37, 4.47, 9.86], [-4.98, 3.58, 11.41], [-7.47, 1.79, 11.41], [-6.88, 3.58, 11.41], [-9.36, 1.79, 11.41], [-4.98, 0.9, 12.96], [-7.47, 4.48, 12.96], [-6.88, 0.9, 12.96], [-9.36, 4.48, 12.96], [-4.98, 3.58, 14.51], [-7.47, 1.79, 14.51], [-6.88, 3.58, 14.51], [-9.36, 1.79, 14.51], [-4.98, 0.9, 16.06], [-7.47, 4.48, 16.06], [-6.88, 0.9, 16.06], [-9.36, 4.48, 16.06], [-4.98, 3.58, 17.61], [-7.47, 1.79, 17.61], [-6.88, 3.58, 17.61], [-9.36, 1.79, 17.61], [-4.98, 0.9, 19.17], [-7.47, 4.49, 19.17], [-6.87, 0.91, 19.16], [-9.37, 4.48, 19.16], [-4.99, 3.59, 20.73], [-7.47, 1.82, 20.71], [-6.89, 3.63, 20.74], [-9.37, 1.78, 20.63], [-4.97, 0.9, 22.33], [-7.47, 4.57, 22.31], [-6.85, 0.97, 22.26], [-9.38, 4.46, 22.28], [-5.09, 3.46, 23.69], [-7.48, 2.01, 23.71], [-6.86, 3.76, 23.87], [-9.29, 1.73, 23.5], [-7.59, 4.85, 44.8], [-9.56, 2.66, 45.02], [-9.71, 0.4, 44.92], [-1.99, 4.75, 44.88], [-8.17, 3.25, 43.93], [-2.98, 0.39, 43.78], [-4.12, 1.75, 43.38], [-6.31, 0.36, 43.01], [-9.33, 4.25, 42.76], [-1.36, 0.9, 42.83], [-6.48, 3.32, 42.82], [-8.44, 1.53, 42.85], [-1.52, 3.23, 42.84], [-3.78, 4.52, 42.61], [-9.68, 0.44, 41.7], [-4.72, 2.99, 41.88], [-5.62, 1.55, 40.93], [-7.88, 3.0, 40.75], [-0.95, 4.63, 40.62], [-3.0, 2.7, 40.76], [-8.03, 0.04, 40.59], [-0.14, 1.93, 40.59], [-3.16, 0.31, 40.48], [-5.39, 4.23, 40.4], [-1.37, 3.05, 39.53], [-6.34, 0.36, 39.53], [-7.31, 1.84, 38.68], [-9.57, 0.42, 38.54], [-2.54, 4.21, 38.42], [-4.62, 0.7, 38.47], [-9.67, 3.39, 38.39], [-1.83, 1.54, 38.4], [-4.78, 3.1, 38.3], [-6.99, 4.53, 38.15], [-3.02, 0.36, 37.31], [-7.99, 3.05, 37.31], [-8.99, 1.57, 36.47], [-1.27, 3.0, 36.31], [-4.21, 4.56, 36.21], [-6.32, 2.71, 36.23], [-1.42, 0.02, 36.14], [-3.5, 1.89, 36.18], [-6.42, 0.31, 36.07], [-8.68, 4.26, 35.93], [-4.68, 3.05, 35.08], [-9.65, 0.36, 35.08], [-0.68, 1.84, 34.23], [-2.93, 0.42, 34.09], [-5.86, 4.21, 33.97], [-7.94, 0.7, 34.02], [-3.03, 3.39, 33.93], [-5.14, 1.54, 33.95], [-8.09, 3.1, 33.85], [-0.36, 4.53, 33.69], [-6.33, 0.36, 32.85], [-1.36, 3.05, 32.85], [-2.36, 1.57, 32.01], [-4.58, 3.0, 31.86], [-7.52, 4.56, 31.76], [-9.63, 2.71, 31.77], [-4.73, 0.02, 31.69], [-6.81, 1.89, 31.73], [-9.73, 0.31, 31.62], [-2.04, 4.26, 31.47], [-8.0, 3.03, 30.62], [-3.03, 0.36, 30.63], [-4.0, 1.84, 29.76], [-6.24, 0.38, 29.66], [-9.2, 4.16, 29.53], [-1.33, 0.68, 29.6], [-6.39, 3.35, 29.4], [-8.47, 1.45, 29.55], [-1.5, 3.1, 29.4], [-3.76, 4.52, 29.26], [-9.69, 0.34, 28.48], [-4.66, 3.05, 28.32], [-5.6, 1.46, 27.51], [-7.87, 2.92, 27.36], [-1.02, 4.62, 27.36], [-2.95, 2.74, 27.37], [-7.93, 5.3, 27.35], [-0.2, 1.96, 27.45], [-3.19, 0.36, 27.19], [-5.24, 4.24, 26.89], [-1.34, 3.03, 26.2], [-6.35, 0.24, 26.28], [-7.4, 1.49, 25.4], [-9.63, 0.46, 25.44], [-9.55, 3.5, 25.42], [-1.88, 1.3, 25.37]], "largest_force_eV_per_A": 0.038}, "notes_on_the_results": {"warnings": ["Alone, the slab of LaCrO₃ has states deep in its gap, as a face that isn't fully reconstructed does. Its bare levels, the dipole and the work may therefore be far from a real surface's, and so may the line-up where the crystals hardly bond."]}, "run_times": ["structure search with the learned potential PET-MAD and D3 (186 atoms): 888 s on 16 vCPUs (AMD EPYC).", "r²SCAN+rVV10 potentials and edges of a bulk crystal in our DFT code, 2 runs (4 to 20 atoms): 4 to 41 s each on 16 vCPUs (AMD EPYC, Intel Xeon).", "HSE06 band edges of a bulk crystal in our DFT code, 2 runs (4 to 20 atoms): 8 to 23 s each on 16 vCPUs (AMD EPYC, Intel Xeon).", "r²SCAN+rVV10 relaxation of a slab in our DFT code, 9 runs (90 to 186 atoms): 34 to 3,901 s each on 16 vCPUs (AMD EPYC, Intel Xeon).", "r²SCAN+rVV10 single point of a slab in our DFT code, 7 runs (90 to 186 atoms): 31 to 413 s each on 16 vCPUs (AMD EPYC, Intel Xeon)."]}